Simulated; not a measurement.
{"material": "R-3m SnSb₂Te₄(0001) on R-3m La₂GeI₂(0001)", "family": "junctions of semiconductors and insulators", "design": {"substrate": "La2GeI2", "film": "SnSb2Te4", "fit": 1}, "method": "One abrupt interface between two stoichiometric slabs in vacuum, at 0 K, with the film strained to the substrate. Each crystal was relaxed beforehand in r²SCAN+rVV10 in VASP. The learned potential PET-MAD ranked its faces and endings, and with D3 chose the arrangement, and but for a ferromagnet set the film's thinning and inner displacements and each slab's far face, which DFT holds as they are. r²SCAN+rVV10 in our DFT code (PAW, 480 eV, dipole correction) relaxed up to 6 Å on each side of the interface, and the same atoms of each slab alone, for up to three pairs of endings. The values are those of the pair with the highest work of separation less what its two cuts cost in the potential. Band edges are those of the unstrained bulk crystals in HSE06, plus any spin–orbit shift from r²SCAN in VASP, lined up by the atoms' potentials in each slab's middle, and followed to the interface along any field there.", "check_against_measurements": {"summary": "The valence offsets were compared with published measurements on 103 pairs, whatever face was measured, and the conduction offsets on 40, many of them derived from measured gaps. They were 0.91 and 0.93 eV off (root mean square). Half of the valence offsets were within 0.38 eV, but 19 missed by over 1 eV, and the worst by 3.9 eV. Sorted afterwards, those with a face that is said to be made neutral by a partly filled plane, or with a warning of a field, did no better than predicting no change, and those with a gap of over 6 eV were about 1.2 eV off. The work and the dipole are unchecked. About a fifth of the library was added after this comparison: most of its magnets, ordered alloys and semimetals, every crystal of over 24 atoms, and those with Pr, Nd or a noble gas.", "properties": {"valence offset": {"bar": "missed, with a mean error in a change of 0.92 eV, against a bar of 0.35 and 1.76 for predicting no change", "least_change_taken_as_resolved": "0.95 eV"}, "conduction offset": {"bar": "missed, with a mean error in a change of 0.70 eV, against a bar of 0.35 and 1.42 for predicting no change", "least_change_taken_as_resolved": "0.95 eV"}}}, "known_limit": "Our DFT code often warns that a k-mesh, which is shifted off Γ, lacks the crystal's symmetry. For 107 bulk crystals with that warning, the HSE06 gaps were within 0.1 eV of VASP's. Its effect on the slabs is untested.", "warnings": ["Spin–orbit coupling may close or invert SnSb₂Te₄'s gap, which these edges don't allow for, so they may be out by a few tenths of an eV.", "Nothing tests whether the two crystals would react, or whether this interface could be grown. Other faces, endings or oxygen contents can give very different values."], "substrate": {"formula": "La2GeI2", "space_group": "R-3m", "lattice_lengths_A": [4.477, 4.477, 32.445], "face": "(0001)", "cells_in_the_ending": 1, "outer_planes_before_relaxing": "I, La at 2.1 Å", "hse06_gap_eV": 0.64, "spin_orbit_coupling_included": true, "bare_ionisation_energy_eV": 5.08, "bare_electron_affinity_eV": 4.44}, "film": {"formula": "SnSb2Te4", "space_group": "R-3m", "lattice_lengths_A": [4.333, 4.333, 42.31], "face": "(0001)", "cells_in_the_ending": 1, "outer_planes_before_relaxing": "Te, Sb at 1.7 Å", "hse06_gap_eV": 0.22, "spin_orbit_coupling_included": true, "bare_ionisation_energy_eV": 4.96, "bare_electron_affinity_eV": 4.74}, "fit": "1 cell of SnSb₂Te₄(0001) on 1 of La₂GeI₂(0001), with [11-20] along [1-210], in 17.4 Å² and 29 atoms; the film is strained by +3.3% and +3.3% in the plane and −4.5% along its normal", "values": {"valence_offset_eV": 0.27, "conduction_offset_eV": -0.15, "work_of_separation_J_per_m2": 0.24, "shortest_distance_across_A": 4.14, "interface_dipole_eV": 0.15, "alignment": "between types I and II, as the two conduction edges are nearly level"}, "standard_errors": {}, "definitions": {"valence_offset_eV": "The film's valence edge less the substrate's.", "conduction_offset_eV": "The film's conduction edge less the substrate's.", "work_of_separation_J_per_m2": "The energy to part the interface into two relaxed slabs, with the film still strained.", "shortest_distance_across_A": "The shortest distance between an atom of the substrate and one of the film.", "interface_dipole_eV": "How far joining raises the film's levels against the substrate's, from where a common vacuum level puts them."}, "search": ["the learned potential PET-MAD, with D3's dispersion, relaxed 32 placings, and has a work of separation of 0.22 J/m² for this one", "La₂GeI₂ ends, before relaxing and in one cell of its face, in I, La at 2.1 Å", "SnSb₂Te₄ ends, before relaxing and in one cell of its face, in Te, Sb at 1.7 Å"], "other_endings": [], "bonding": "shortest distance across 4.14 Å (Te–I, the film's atom first); contacts within 1.17 times their covalent radii and 0.7 Å of both atoms' shortest: none", "structure": {"cell_A": [[4.477, 0.0, 0.0], [-2.239, 3.877, 0.0], [0.0, 0.0, 71.68]], "symbols": "I La Ge La I I La Ge La I I La Ge La I Te Sb Te Sn Te Sb Te Te Sb Te Sn Te Sb Te", "substrate_atoms": 15, "positions_from_the_learned_potential_A": [[-0.0, 0.01, 7.58], [2.24, 1.29, 9.66], [-0.0, 2.59, 11.33], [2.24, 3.88, 13.02], [2.24, 1.29, 15.08], [-0.0, 2.58, 18.42], [0.0, 0.0, 20.48], [2.24, 1.29, 22.16], [-0.0, 2.58, 23.83], [0.0, 0.0, 25.89], [2.24, 1.29, 29.24], [0.0, 2.58, 31.3], [2.24, 3.87, 32.97], [2.24, 1.29, 34.66], [0.0, 2.58, 36.72], [2.28, 1.27, 64.1], [-2.2, 3.86, 62.51], [0.04, 2.56, 60.58], [2.28, 1.27, 58.78], [-2.2, 3.85, 56.98], [0.04, 2.56, 55.07], [2.28, 1.27, 53.49], [-2.2, 3.86, 50.61], [0.04, 2.56, 49.03], [2.28, 1.27, 47.11], [-2.2, 3.86, 45.32], [0.04, 2.57, 43.53], [2.28, 1.27, 41.6], [-2.2, 3.85, 40.01]], "relaxed_positions_A": [[-0.0, 0.01, 7.58], [2.24, 1.29, 9.66], [-0.0, 2.59, 11.33], [2.24, 3.88, 13.02], [2.24, 1.29, 15.08], [0.0, 2.58, 18.42], [0.0, 0.0, 20.48], [2.24, 1.29, 22.16], [0.0, 2.58, 23.83], [0.0, 0.0, 25.89], [2.24, 1.29, 29.24], [0.0, 2.58, 31.3], [2.24, 3.88, 32.98], [2.23, 1.29, 34.66], [0.0, 2.58, 36.71], [2.27, 1.28, 64.13], [-2.21, 3.87, 62.54], [0.03, 2.57, 60.61], [2.27, 1.28, 58.81], [-2.21, 3.86, 57.01], [0.03, 2.57, 55.1], [2.27, 1.27, 53.52], [-2.21, 3.86, 50.64], [0.03, 2.57, 49.06], [2.27, 1.28, 47.14], [-2.21, 3.86, 45.35], [0.05, 2.55, 43.5], [2.24, 1.29, 41.59], [-2.19, 3.85, 39.99]], "largest_force_eV_per_A": 0.044}, "run_times": ["structure search with the learned potential PET-MAD and D3 (29 atoms): 68 s on 16 vCPUs (AMD EPYC).", "r²SCAN+rVV10 potentials and edges of a bulk crystal in our DFT code, 2 runs (5 to 7 atoms): 5 to 6 s each on 16 vCPUs (AMD EPYC).", "HSE06 band edges of a bulk crystal in our DFT code, 2 runs (5 to 7 atoms): 9 to 11 s each on 16 vCPUs (AMD EPYC).", "r²SCAN+rVV10 relaxation of a slab in our DFT code, 3 runs (14 to 29 atoms): 27 to 95 s each on 16 vCPUs (AMD EPYC, Intel Xeon).", "r²SCAN+rVV10 single point of a slab in our DFT code, 3 runs (14 to 29 atoms): 9 to 49 s each on 16 vCPUs (AMD EPYC)."]}